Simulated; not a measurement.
{"material": "amorphous Mg₆₄Si₃₆ oxynitride with 8% N", "family": "silicate, aluminate and oxynitride glasses", "design": {"Al": 0, "Mg": 64, "Sr": 0, "La": 0, "Y": 0, "Sc": 0, "Ta": 0, "Ti": 0, "nitrogen": 8}, "nominal_atomic_percent": {"Mg": 27.73, "Si": 15.6, "O": 52.13, "N": 4.53}, "method": "One small cell of this glass, which a learned potential quenched from the melt. r²SCAN in the DFT code relaxed the atoms without spin, in a cell whose volume the potential had set, and HSE06 was run on the result. A gap lies between a cell's highest filled and lowest empty levels at Γ, so tail and defect states count. The formation energy is from the elements' crystals and O₂ and N₂ molecules, with no correction. The quench is many orders of magnitude faster than any real melt's, and the glass has no hydrogen or pores, so a deposited film may be denser or lighter. This composition may crystallise, unmix or lose nitrogen when it is really melted.", "check_against_measurements": "None of these values has been checked against measurements.", "atoms_in_the_cell": {"Mg": 23, "N": 4, "O": 43, "Si": 13}, "shows_crystalline_order": false, "formation_energy_ev_per_atom": -2.739, "r2scan_gap_ev": 3.894, "hse06_gap_ev": 4.881, "relaxation": {"converged": true, "steps": 5, "energy_change_ev": -0.067, "largest_force_left_ev_per_angstrom": 0.049}, "structure_from_the_learned_potential": {"cubic_cell_side_angstrom": 9.957, "positions_angstrom": {"Mg": [[1.978, 9.789, 5.515], [3.294, 8.281, 1.912], [0.058, 8.595, 3.321], [7.042, 7.742, 6.608], [0.359, 1.85, 7.76], [6.715, 8.192, 3.118], [4.183, 8.343, 8.175], [0.97, 9.142, 9.401], [8.178, 8.688, 0.818], [7.987, 5.771, 0.436], [8.232, 3.886, 2.355], [7.747, 3.815, 7.705], [5.839, 3.32, 4.773], [2.876, 1.8, 9.464], [5.038, 5.253, 7.112], [4.422, 7.939, 5.073], [1.945, 4.027, 7.558], [8.78, 1.264, 3.155], [9.417, 9.103, 6.592], [3.826, 3.206, 2.191], [5.533, 5.899, 2.273], [1.058, 6.581, 5.551], [0.708, 3.429, 0.928]], "N": [[4.577, 0.297, 8.822], [3.062, 0.09, 3.485], [0.034, 7.242, 9.791], [4.713, 2.528, 0.442]], "O": [[6.934, 0.783, 0.206], [3.714, 9.52, 6.441], [0.348, 3.175, 6.308], [7.547, 9.618, 6.238], [5.957, 4.082, 8.434], [5.244, 7.253, 6.948], [0.905, 5.917, 7.393], [7.298, 7.083, 4.771], [4.878, 2.154, 3.454], [8.737, 7.526, 7.453], [8.634, 5.211, 8.67], [1.299, 2.897, 9.118], [9.55, 3.115, 3.64], [2.132, 9.956, 0.888], [5.554, 1.478, 6.375], [1.247, 7.381, 2.262], [1.721, 4.539, 4.618], [4.585, 5.195, 0.536], [7.055, 7.148, 1.375], [7.391, 1.815, 4.577], [0.945, 0.015, 7.471], [4.264, 4.331, 5.566], [0.59, 0.513, 3.166], [3.363, 5.234, 8.246], [3.141, 2.106, 7.382], [4.807, 7.573, 3.077], [6.941, 4.764, 3.564], [5.712, 9.744, 4.319], [6.837, 4.256, 0.975], [0.583, 8.418, 5.167], [2.102, 2.366, 1.927], [3.379, 7.475, 9.813], [2.986, 6.625, 5.082], [1.964, 5.367, 0.621], [9.6, 5.162, 1.554], [6.992, 4.69, 6.094], [8.281, 9.277, 2.701], [8.881, 2.318, 1.231], [9.28, 0.075, 9.829], [5.022, 0.11, 1.685], [9.298, 5.329, 4.933], [3.897, 4.903, 3.078], [8.474, 2.172, 8.455]], "Si": [[4.647, 0.579, 3.247], [0.236, 3.881, 4.869], [0.71, 6.361, 1.125], [1.939, 0.78, 2.351], [9.621, 6.443, 8.289], [3.286, 5.117, 4.545], [5.571, 3.922, 0.014], [3.286, 5.854, 9.712], [4.237, 0.934, 7.255], [5.314, 0.94, 0.25], [8.416, 1.432, 9.887], [6.648, 0.686, 5.416], [7.639, 5.507, 4.842]]}}, "structure_relaxed_by_dft": {"cubic_cell_side_angstrom": 9.957, "positions_angstrom": {"Mg": [[1.992, 9.798, 5.51], [3.327, 8.319, 1.894], [0.065, 8.597, 3.332], [7.055, 7.727, 6.578], [0.32, 1.874, 7.779], [6.71, 8.186, 3.103], [4.224, 8.318, 8.175], [0.946, 9.165, 9.407], [8.222, 8.647, 0.839], [7.973, 5.766, 0.434], [8.232, 3.87, 2.352], [7.75, 3.829, 7.719], [5.851, 3.309, 4.773], [2.865, 1.809, 9.436], [5.04, 5.249, 7.108], [4.416, 7.946, 5.044], [1.906, 4.079, 7.581], [8.785, 1.249, 3.133], [9.422, 9.105, 6.598], [3.813, 3.219, 2.193], [5.532, 5.9, 2.27], [1.058, 6.587, 5.537], [0.716, 3.423, 0.945]], "N": [[4.594, 0.283, 8.817], [3.061, 0.061, 3.486], [0.031, 7.255, 9.801], [4.681, 2.531, 0.429]], "O": [[6.922, 0.817, 0.273], [3.718, 9.504, 6.45], [0.308, 3.193, 6.332], [7.553, 9.605, 6.192], [5.949, 4.1, 8.438], [5.257, 7.239, 6.922], [0.905, 5.941, 7.388], [7.297, 7.063, 4.747], [4.89, 2.153, 3.431], [8.736, 7.535, 7.461], [8.645, 5.222, 8.673], [1.29, 2.914, 9.118], [9.559, 3.105, 3.647], [2.134, 0.019, 0.883], [5.56, 1.476, 6.347], [1.236, 7.365, 2.28], [1.729, 4.515, 4.658], [4.601, 5.206, 0.542], [7.044, 7.145, 1.367], [7.393, 1.817, 4.555], [0.926, 0.045, 7.482], [4.288, 4.333, 5.553], [0.59, 0.51, 3.153], [3.368, 5.24, 8.25], [3.143, 2.076, 7.384], [4.813, 7.56, 3.075], [6.944, 4.742, 3.565], [5.702, 9.736, 4.306], [6.844, 4.23, 0.964], [0.594, 8.429, 5.176], [2.1, 2.368, 1.949], [3.409, 7.477, 9.82], [2.987, 6.617, 5.086], [1.974, 5.371, 0.614], [9.605, 5.155, 1.543], [7.011, 4.687, 6.095], [8.274, 9.269, 2.714], [8.889, 2.308, 1.25], [9.254, 0.073, 9.846], [4.972, 0.095, 1.667], [9.307, 5.342, 4.924], [3.883, 4.909, 3.076], [8.45, 2.184, 8.49]], "Si": [[4.64, 0.579, 3.241], [0.229, 3.884, 4.876], [0.718, 6.359, 1.128], [1.946, 0.784, 2.357], [9.622, 6.455, 8.294], [3.287, 5.113, 4.553], [5.564, 3.912, 0.016], [3.3, 5.861, 9.715], [4.252, 0.926, 7.249], [5.304, 0.946, 0.254], [8.399, 1.432, 9.911], [6.645, 0.683, 5.389], [7.643, 5.495, 4.833]]}}, "run_times": ["a learned potential's quench at 7 K/ps in LAMMPS, 4 melts to a run, 4 runs (397 to 399 atoms): 4,860 to 4,903 s each on 4 vCPUs (AMD EPYC).", "a learned potential's quench of 6 small cells in LAMMPS (81 atoms): 296 s on 4 vCPUs (AMD EPYC).", "r²SCAN relaxation, 6 runs (81 to 83 atoms): 15 to 37 s each on 16 vCPUs (AMD EPYC, Intel Xeon).", "r²SCAN single point, 6 runs (81 to 83 atoms): 6 to 10 s each on 16 vCPUs (AMD EPYC, Intel Xeon).", "HSE06 single point, 6 runs (81 to 83 atoms): 14 to 26 s each on 16 vCPUs (AMD EPYC, Intel Xeon)."]}